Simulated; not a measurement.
{"title": "Ordered monolayers of R–CH=CH₂ (R = benzyl) on Si(100)-(2×1), with one H on each dimer atom", "method": "Plane-wave PAW DFT in VASP 6.6.1, at 0 K with no vibrations. rev-vdW-DF2 relaxed the structures, and r²SCAN+rVV10, optB88-vdW and BEEF-vdW are single points on those. The three vdW-DFs use VASP's recommended PAW datasets at 500 eV, and r²SCAN+rVV10 harder ones at 600 eV. The single points have real-space projectors, a dipole correction and on a metal a finer mesh of k-points than the relaxations. Smearing is Gaussian, of 0.15 eV on a metal and otherwise 0.03, and energies are extrapolated to none. At each density, rigid molecules with extended chains were packed from random starts, the learned potential PET-MAD-S with D3 relaxed and varied the best of those, and DFT relaxed the lowest few. The free molecule is the lowest of up to four conformers, with its chain extended.", "known_errors": "This kind of calculation missed our marks against measured monolayers, each of which was compared at its measured density, or else at the one with the lowest energy per molecule. For 33 layers the change of work function was off by 0.5 to 0.6 eV (69 to 87%, by the functional), mostly too negative, which is about as poor as guessing one value. Only 8 of those were measured from a clean face, and there rev-vdW-DF2 was off by 0.4 eV (56%). The tilts of 22 were off by 23° (109%), mostly too large. The thicknesses of 13 were off by 18%, and the densities of 18 by 19%, both mostly too small. The energies are unchecked. A second, harder search of 55 random layers found a packing over 0.1 eV lower for 3 of them, by up to 0.3 eV (16%). It moved their changes of work function, which depend strongly on the packing, by about 0.14 eV (12%) on average, and by up to 1.6 eV. Finer k-points moved 16 layers' energies by at most 0.02 eV (0.3% on average). The layer is a perfect crystal with at most three molecules in its cell, on a flat face. So small a cell can space the heads unevenly, which overstates a layer's crowding. A real layer has disordered chains, domains and pinholes, and may rebuild the face, as thiolates do on Cu, Ag and Au by binding adatoms. The search started from the stated form of the head, with acidic protons free to move, so another form may be lower. No barrier to forming the layer, or to its falling apart, was calculated. The energies leave out the entropy that a gas loses on binding, and any solvent, so they don't by themselves say which density forms. ", "face": {"name": "Si(100)-(2×1), with one H on each dimer atom", "made": "The slab was cut from the bulk crystal, with 7 atomic layers and an H-capped back. The lowest 2 layers and their H are held. It keeps the lattice constants of r²SCAN+rVV10, and was relaxed again in each layer's own cell.", "caveat": "This is the flat monohydride, whereas a wafer that was last cleaned in HF is rougher and richer in H."}, "molecule": {"formula": "C₉H₁₀", "smiles": "C=CCc1ccccc1", "R": "benzyl"}, "equation": "Si–H* + R–CH=CH₂ → Si–CH₂CH₂R*", "notation": "* marks what is on the face, and a negative energy is downhill from the clean face and the gas. A tilt is from the face's normal, and the thickness runs from the clean face's highest atom to each molecule's highest, both other than H, and is averaged over the cell's molecules. The change of work function is that of the vacuum level over the face, against that under the slab. It leaves out band bending.", "layers": [{"molecules_per_nm²": 3.38, "area_per_molecule_Å²": 29.5, "molecules_in_the_cell": 2, "k_points": "2×2", "energy_of_the_equation_per_molecule_eV": {"rev-vdW-DF2": -1.82, "r²SCAN+rVV10": -1.9, "optB88-vdW": -1.97, "BEEF-vdW": -1.6}, "energy_per_area_in_rev-vdW-DF2_eV_per_nm²": -6.1, "change_of_work_function_eV": {"rev-vdW-DF2": -0.55, "r²SCAN+rVV10": -0.55, "optB88-vdW": -0.55, "BEEF-vdW": -0.54}, "tilt_of_each_tail_degrees": [55, 53], "thickness_Å": 6.9, "each_molecule's_bonds_to_the_face_Å": ["C–Si 1.91", "C–Si 1.91"], "packings_relaxed_with_the_potential": 80, "DFT's_other_packings_above_it_eV_per_molecule": [0.0, 0.01]}], "structure_of_one_layer": {"molecules_per_nm²": 3.38, "cell_Å": [[5.436, -5.436, 0.0], [5.436, 5.436, 0.0], [0.0, 0.0, 36.0]], "atoms_Å": ["Si -0.00 -0.00 1.93 held", "H 4.63 4.63 1.01 held", "H 0.81 0.81 1.01 held", "Si 5.44 0.00 1.93 held", "H 4.63 -0.80 1.00 held", "H 6.24 0.80 1.00 held", "Si 4.08 1.36 3.29 held", "Si 4.08 -4.08 3.29 held", "Si 2.74 -0.03 4.66", "Si 8.13 0.02 4.66", "Si 6.79 1.36 6.11", "Si 1.35 1.36 5.95", "Si 5.43 0.00 7.53", "Si -0.01 0.01 7.29", "Si 4.13 -4.16 8.81", "Si 3.99 1.43 8.80", "Si 8.62 -0.51 10.06", "Si 2.21 0.50 10.07", "Si 2.72 2.72 1.93 held", "H 1.91 1.91 1.01 held", "H 3.52 3.52 1.01 held", "Si 2.72 -2.72 1.93 held", "H 7.35 1.91 1.00 held", "H 3.52 -1.91 1.00 held", "Si 1.36 -1.36 3.29 held", "Si 6.79 -1.36 3.29 held", "Si 5.46 2.70 4.66", "Si 5.41 -2.69 4.66", "Si 4.08 -1.36 6.12", "Si 4.08 4.08 5.95", "Si 2.72 -2.72 7.53", "Si 2.73 2.70 7.26", "Si 6.89 -1.44 8.74", "Si 6.73 4.17 8.78", "Si 5.95 -3.21 9.99", "H 5.60 -2.74 11.38", "Si 4.93 3.25 10.00", "H 5.39 2.84 11.38", "C 2.74 0.02 11.84", "C 2.90 1.24 12.77", "C 3.74 0.93 14.02", "C 3.95 2.14 14.90", "C 4.78 3.19 14.49", "C 4.98 4.31 15.29", "C 4.34 4.41 16.53", "C 3.51 3.38 16.95", "C 3.32 2.25 16.15", "H 2.01 -0.69 12.27", "H 3.70 -0.52 11.76", "H 3.39 2.07 12.22", "H 1.91 1.62 13.07", "H 3.25 0.12 14.60", "H 4.72 0.53 13.70", "H 5.29 3.12 13.52", "H 5.64 5.12 14.95", "H 4.49 5.30 17.15", "H 3.00 3.45 17.92", "H 2.67 1.44 16.49", "C 7.93 -0.05 11.79", "C 8.77 0.93 12.60", "C 8.15 1.24 13.96", "C 8.90 2.22 14.83", "C 8.29 2.71 16.00", "C 8.96 3.59 16.85", "C 10.27 4.00 16.55", "C 10.88 3.53 15.39", "C 10.20 2.65 14.54", "H 6.91 0.37 11.62", "H 7.77 -1.00 12.35", "H 9.79 0.51 12.74", "H 8.90 1.87 12.04", "H 7.12 1.61 13.81", "H 8.04 0.29 14.53", "H 7.27 2.40 16.24", "H 8.47 3.96 17.75", "H 10.80 4.69 17.21", "H 11.90 3.84 15.15", "H 10.70 2.31 13.63"]}, "run_times": ["rev-vdW-DF2 relaxation of a molecule in VASP, with the learned potential PET-MAD-S choosing the steps, 2 runs (19 atoms): 287 to 313 s each on 32 vCPUs (AMD EPYC).", "single points of a molecule in VASP, in rev-vdW-DF2, optB88-vdW, BEEF-vdW (19 atoms): 313 s on 32 vCPUs (AMD EPYC).", "single points of a molecule in VASP, in r²SCAN+rVV10 (19 atoms): 223 s on 32 vCPUs (AMD EPYC).", "search over packings with the learned potential PET-MAD-S and D3 (78 atoms): 383 s on 32 vCPUs (Intel Xeon).", "rev-vdW-DF2 relaxation in VASP, with the learned potential PET-MAD-S choosing the steps, 3 runs (78 atoms): 228 to 338 s each on 32 vCPUs (AMD EPYC, Intel Xeon).", "rev-vdW-DF2 relaxation in VASP, with the learned potential PET-MAD-S choosing the steps, 3 runs (40 atoms): 377 to 793 s each on 16 vCPUs (AMD EPYC).", "single points in VASP, in rev-vdW-DF2, optB88-vdW, BEEF-vdW (78 atoms): 286 s on 32 vCPUs (AMD EPYC).", "single points in VASP, in r²SCAN+rVV10, 2 runs (40 to 78 atoms): 251 to 353 s each on 32 vCPUs (AMD EPYC).", "single points in VASP, in rev-vdW-DF2, with spin (78 atoms): 240 s on 32 vCPUs (AMD EPYC).", "single points in VASP, in rev-vdW-DF2, optB88-vdW, BEEF-vdW (40 atoms): 657 s on 16 vCPUs (AMD EPYC)."]}